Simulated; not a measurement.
{"material": "Fm-3m Rb₂PbCl₆(111) on Cmcm CaSO₄(100)", "family": "junctions of semiconductors and insulators", "design": {"substrate": "CaSO4", "film": "Rb2PbCl6", "fit": 1}, "method": "One abrupt interface between two stoichiometric slabs in vacuum, at 0 K, with the film strained to the substrate. Indices are on the axes of each space group's standard setting. Each crystal was relaxed beforehand in r²SCAN+rVV10 in VASP. The learned potential PET-MAD ranked its faces and endings, and with D3 chose the arrangement, and but for magnetic metals and some other magnets set the film's thinning and inner displacements and each slab's far face, which DFT holds as they are. r²SCAN+rVV10 in our DFT code (PAW, 480 eV, dipole correction) relaxed up to 6 Å on each side of the interface, and the same atoms of each slab alone, for up to three pairs of endings. The values are those of the pair with the highest work of separation less the cost of its two cuts, which is the potential's less what the bare slabs gain in DFT. Band edges are those of the unstrained bulk crystals in HSE06, plus any spin–orbit shift from r²SCAN in VASP, lined up by the atoms' potentials in each slab's middle, and followed to the interface along any field there.", "check_against_measurements": {"summary": "The valence offsets were compared with published measurements on 103 pairs, whatever face was measured, and the conduction offsets on 40, many of them derived from measured gaps. They were 0.91 and 0.93 eV off (root mean square). Half of the valence offsets were within 0.38 eV, but 19 missed by over 1 eV, and the worst by 3.9 eV. Sorted afterwards, those with a face that is said to be made neutral by a partly filled plane, or with a warning of a field, did no better than predicting no change, and those with a gap of over 6 eV were about 1.2 eV off. The work and the dipole are unchecked. About a fifth of the library was added after this comparison: most of its magnets, ordered alloys and semimetals, every crystal of over 24 atoms, and those with Pr, Nd or a noble gas.", "properties": {"valence offset": {"bar": "missed, with a mean error in a change of 0.92 eV, against a bar of 0.35 and 1.76 for predicting no change", "least_change_taken_as_resolved": "0.95 eV"}, "conduction offset": {"bar": "missed, with a mean error in a change of 0.70 eV, against a bar of 0.35 and 1.42 for predicting no change", "least_change_taken_as_resolved": "0.95 eV"}}}, "known_limit": "Our DFT code often warns that a k-mesh, which is shifted off Γ, lacks the crystal's symmetry. For 107 bulk crystals with that warning, the HSE06 gaps were within 0.1 eV of VASP's. Its effect on the slabs is untested.", "warnings": ["Nothing tests how far the two crystals would react in time, or whether this interface could be grown. Other faces, endings or oxygen contents can give very different values."], "substrate": {"formula": "CaSO4", "space_group": "Cmcm", "lattice_lengths_A": [6.945, 6.18, 6.971], "face": "(100)", "cells_in_the_ending": 1, "outer_planes_before_relaxing": "O₂, Ca₂S₂O₄ at 1.2 Å, O₂ at 2.4 Å", "on_the_relaxed_bare_face": "each element's outermost atom lies at a depth of 0.0 Å for O, 1.1 Å for S and 1.2 Å for Ca", "hse06_gap_eV": 8.22, "r2scan_rvv10_gap_without_spin_orbit_coupling_eV": 6.95, "spin_orbit_coupling_included": false, "bare_ionisation_energy_eV": 8.83, "bare_electron_affinity_eV": 0.61}, "film": {"formula": "Rb2PbCl6", "space_group": "Fm-3m", "lattice_lengths_A": [10.141, 10.141, 10.141], "face": "(111)", "cells_in_the_ending": 1, "outer_planes_before_relaxing": "RbCl₃, Pb at 1.5 Å, RbCl₃ at 2.9 Å", "on_the_relaxed_bare_face": "each element's outermost atom lies at a depth of 0.0 Å for Cl, 0.2 Å for Rb and 1.4 Å for Pb", "note": "The lattice lengths are the unstrained crystal's, and the bare levels the strained film's.", "hse06_gap_eV": 2.28, "r2scan_rvv10_gap_without_spin_orbit_coupling_eV": 1.46, "spin_orbit_coupling_included": true, "bare_ionisation_energy_eV": 7.81, "bare_electron_affinity_eV": 5.53}, "fit": "2 cells of Rb₂PbCl₆(111) on 2 of CaSO₄(100), with [10-1] along [001], in 86.2 Å² and 216 atoms; the film is strained by −0.5% and −2.8% in the plane and +1.3% along its normal", "values": {"valence_offset_eV": 0.15, "conduction_offset_eV": -5.79, "work_of_separation_J_per_m2": 0.42, "shortest_distance_across_A": 2.82, "interface_dipole_eV": -0.87, "alignment": "between types I and II, as the two valence edges are nearly level"}, "standard_errors": {}, "definitions": {"valence_offset_eV": "The film's valence edge less the substrate's.", "conduction_offset_eV": "The film's conduction edge less the substrate's.", "work_of_separation_J_per_m2": "The energy to part the interface into two relaxed slabs, with the film still strained.", "shortest_distance_across_A": "The shortest distance between an atom of the substrate and one of the film.", "interface_dipole_eV": "How far joining raises the film's levels against the substrate's, from where a common vacuum level puts them."}, "search": ["the learned potential PET-MAD, with D3's dispersion, relaxed 32 placings, and has a work of separation of 0.44 J/m² for this one", "CaSO₄ ends, before relaxing and in one cell of its face, in O₂, Ca₂S₂O₄ at 1.2 Å, O₂ at 2.4 Å", "Rb₂PbCl₆ ends, before relaxing and in one cell of its face, in RbCl₃, Pb at 1.5 Å, RbCl₃ at 2.9 Å"], "other_endings": [], "bonding": "shortest distance across 2.82 Å (Rb–O, the film's atom first); contacts within 1.17 times their covalent radii and 0.7 Å of both atoms' shortest: Rb–O 4.6 per nm² at 2.82–2.83 Å, Cl–Ca 4.6 per nm² at 3.15–3.23 Å", "structure": {"cell_A": [[0.0, 6.971, 0.0], [-12.36, 0.0, 0.0], [0.0, 0.0, 56.0]], "symbols": "O O Ca Ca S S O O O O O O O O Ca Ca S S O O O O O O O O Ca Ca S S O O O O O O O O Ca Ca S S O O O O O O O O Ca Ca S S O O O O O O O O Ca Ca S S O O O O O O O O Ca Ca S S O O O O O O O O Ca Ca S S O O O O O O O O Ca Ca S S O O O O O O O O Ca Ca S S O O O O O O O O Ca Ca S S O O O O O O O O Ca Ca S S O O O O O O Rb Cl Cl Cl Pb Cl Cl Cl Rb Rb Cl Cl Cl Pb Cl Cl Cl Rb Rb Cl Cl Cl Pb Cl Cl Cl Rb Rb Cl Cl Cl Pb Cl Cl Cl Rb Rb Cl Cl Cl Pb Cl Cl Cl Rb Rb Cl Cl Cl Pb Cl Cl Cl Rb Rb Cl Cl Cl Pb Cl Cl Cl Rb Rb Cl Cl Cl Pb Cl Cl Cl Rb", "substrate_atoms": 144, "positions_from_the_learned_potential_A": [[-12.31, 5.23, 6.69], [-6.23, 1.75, 6.69], [-2.11, 1.74, 7.94], [-4.07, 5.23, 7.94], [-5.25, 1.75, 7.76], [-0.93, 5.23, 7.76], [-1.85, 4.06, 7.7], [-4.33, 2.92, 7.7], [-4.33, 0.57, 7.7], [-1.85, 6.4, 7.71], [-5.99, 1.74, 9.05], [-0.18, 5.23, 9.05], [-3.15, 5.23, 10.14], [-3.03, 1.74, 10.14], [-5.26, 1.74, 11.32], [-0.92, 5.23, 11.32], [-2.15, 1.74, 11.34], [-4.03, 5.23, 11.34], [-4.91, 4.05, 11.32], [-1.27, 2.93, 11.33], [-1.27, 0.56, 11.33], [-4.91, 6.41, 11.33], [-3.02, 1.74, 12.53], [-3.16, 5.23, 12.53], [-0.07, 5.23, 13.62], [-6.11, 1.74, 13.62], [-2.17, 1.74, 14.81], [-4.01, 5.23, 14.81], [-5.24, 1.74, 14.81], [-0.94, 5.23, 14.81], [-1.82, 4.05, 14.81], [-4.36, 2.92, 14.81], [-4.36, 0.56, 14.81], [-1.82, 6.41, 14.81], [-6.11, 1.74, 16.0], [-0.07, 5.23, 16.0], [-3.16, 5.23, 17.1], [-3.02, 1.74, 17.1], [-5.26, 1.74, 18.28], [-0.92, 5.23, 18.28], [-2.15, 1.74, 18.28], [-4.03, 5.23, 18.28], [-4.91, 4.05, 18.28], [-1.27, 2.92, 18.28], [-1.27, 0.56, 18.28], [-4.91, 6.41, 18.28], [-3.02, 1.74, 19.47], [-3.16, 5.23, 19.47], [-0.07, 5.23, 20.57], [-6.11, 1.74, 20.57], [-2.17, 1.75, 21.77], [-4.01, 5.23, 21.77], [-5.24, 1.74, 21.76], [-0.94, 5.23, 21.76], [-1.82, 4.05, 21.76], [-4.36, 2.93, 21.77], [-4.36, 0.56, 21.76], [-1.82, 6.42, 21.76], [-6.12, 1.73, 22.96], [-0.06, 5.23, 22.96], [-3.23, 5.24, 24.0], [-2.95, 1.76, 24.01], [-5.26, 1.77, 25.24], [-0.91, 5.21, 25.25], [-2.18, 1.72, 25.27], [-4.0, 5.26, 25.27], [-4.89, 4.07, 25.36], [-1.29, 2.9, 25.38], [-1.25, 0.55, 25.28], [-4.93, 6.43, 25.31], [-3.15, 1.64, 26.36], [-3.03, 5.32, 26.36], [-6.13, 5.23, 6.69], [-0.05, 1.75, 6.69], [-8.29, 1.74, 7.94], [-10.25, 5.23, 7.94], [-11.43, 1.75, 7.76], [-7.11, 5.23, 7.76], [-8.03, 4.06, 7.7], [-10.51, 2.92, 7.7], [-10.51, 0.57, 7.7], [-8.03, 6.4, 7.71], [-12.17, 1.74, 9.05], [-6.36, 5.23, 9.05], [-9.33, 5.23, 10.14], [-9.21, 1.74, 10.14], [-11.44, 1.74, 11.32], [-7.1, 5.23, 11.32], [-8.33, 1.74, 11.34], [-10.21, 5.23, 11.34], [-11.09, 4.05, 11.32], [-7.45, 2.93, 11.33], [-7.45, 0.56, 11.33], [-11.09, 6.41, 11.33], [-9.2, 1.74, 12.53], [-9.34, 5.23, 12.53], [-6.25, 5.23, 13.62], [-12.29, 1.74, 13.62], [-8.35, 1.74, 14.81], [-10.19, 5.23, 14.81], [-11.42, 1.74, 14.81], [-7.12, 5.23, 14.81], [-8.0, 4.05, 14.81], [-10.54, 2.92, 14.81], [-10.54, 0.56, 14.81], [-8.0, 6.41, 14.81], [-12.29, 1.74, 16.0], [-6.25, 5.23, 16.0], [-9.34, 5.23, 17.1], [-9.2, 1.74, 17.1], [-11.44, 1.74, 18.28], [-7.1, 5.23, 18.28], [-8.33, 1.74, 18.28], [-10.21, 5.23, 18.28], [-11.09, 4.05, 18.28], [-7.45, 2.92, 18.28], [-7.45, 0.56, 18.28], [-11.09, 6.41, 18.28], [-9.2, 1.74, 19.47], [-9.34, 5.23, 19.47], [-6.25, 5.23, 20.57], [-12.29, 1.74, 20.57], [-8.35, 1.74, 21.77], [-10.19, 5.23, 21.77], [-11.42, 1.75, 21.76], [-7.12, 5.22, 21.76], [-8.0, 4.04, 21.76], [-10.54, 2.93, 21.76], [-10.54, 0.56, 21.77], [-8.0, 6.41, 21.76], [-12.3, 1.75, 22.96], [-6.24, 5.22, 22.96], [-9.41, 5.22, 24.0], [-9.13, 1.72, 24.01], [-11.44, 1.71, 25.24], [-7.09, 5.25, 25.25], [-8.36, 1.77, 25.27], [-10.18, 5.2, 25.27], [-11.11, 4.03, 25.3], [-7.44, 2.94, 25.28], [-7.47, 0.59, 25.38], [-11.07, 6.38, 25.36], [-9.33, 1.84, 26.36], [-9.21, 5.14, 26.36], [-1.36, 3.47, 49.06], [-4.4, 1.69, 49.31], [-1.37, 6.96, 49.29], [-4.42, 5.28, 49.3], [-5.45, 3.48, 47.87], [-0.29, 1.74, 46.34], [-3.4, 3.48, 46.35], [-0.29, 5.2, 46.35], [-3.37, 6.96, 46.28], [-5.43, 3.48, 43.38], [-2.32, 5.2, 43.36], [-5.42, 6.96, 43.35], [-2.32, 1.76, 43.36], [-3.36, 6.96, 41.88], [-4.39, 1.76, 40.4], [-1.3, 6.96, 40.41], [-4.39, 5.19, 40.41], [-1.29, 3.48, 40.39], [-3.37, 6.96, 37.45], [-0.26, 1.71, 37.43], [-3.36, 3.48, 37.43], [-0.26, 5.24, 37.43], [-1.3, 3.48, 35.95], [-2.33, 5.25, 34.48], [-11.6, 3.47, 34.48], [-2.33, 1.71, 34.48], [-5.41, 3.48, 34.46], [-1.3, 3.51, 31.68], [-4.48, 1.68, 31.51], [-1.28, 0.05, 31.23], [-4.5, 5.26, 31.51], [-5.29, 3.46, 29.9], [-12.3, 1.78, 28.22], [-3.01, 3.48, 28.88], [-0.11, 5.22, 28.3], [-3.25, 6.95, 28.66], [-7.54, 6.96, 49.06], [-10.58, 5.18, 49.31], [-7.55, 3.47, 49.29], [-10.6, 1.79, 49.3], [-11.63, 6.96, 47.87], [-6.47, 5.23, 46.34], [-9.58, 6.96, 46.35], [-6.47, 1.71, 46.35], [-9.55, 3.48, 46.28], [-11.61, 6.96, 43.38], [-8.5, 1.71, 43.36], [-11.6, 3.48, 43.35], [-8.5, 5.24, 43.36], [-9.54, 3.48, 41.88], [-10.57, 5.25, 40.4], [-7.48, 3.47, 40.41], [-10.57, 1.71, 40.41], [-7.47, 6.96, 40.39], [-9.55, 3.48, 37.45], [-6.44, 5.2, 37.43], [-9.54, 6.96, 37.43], [-6.44, 1.76, 37.43], [-7.48, 6.96, 35.95], [-8.51, 1.76, 34.48], [-5.42, 6.96, 34.48], [-8.51, 5.19, 34.48], [-11.59, 6.96, 34.46], [-7.48, 6.93, 31.68], [-10.68, 5.19, 31.51], [-7.46, 3.41, 31.23], [-10.66, 1.8, 31.51], [-11.47, 0.02, 29.9], [-6.28, 5.24, 28.31], [-9.19, 0.0, 28.88], [-6.12, 1.7, 28.21], [-9.43, 3.51, 28.66]], "relaxed_positions_A": [[-12.31, 5.23, 6.69], [-6.23, 1.75, 6.69], [-2.11, 1.74, 7.94], [-4.07, 5.23, 7.94], [-5.25, 1.75, 7.76], [-0.93, 5.23, 7.76], [-1.85, 4.06, 7.7], [-4.33, 2.92, 7.7], [-4.33, 0.57, 7.7], [-1.85, 6.4, 7.71], [-5.99, 1.74, 9.05], [-0.18, 5.23, 9.05], [-3.15, 5.23, 10.14], [-3.03, 1.74, 10.14], [-5.26, 1.74, 11.32], [-0.92, 5.23, 11.32], [-2.15, 1.74, 11.34], [-4.03, 5.23, 11.34], [-4.91, 4.05, 11.32], [-1.27, 2.93, 11.33], [-1.27, 0.56, 11.33], [-4.91, 6.41, 11.33], [-3.02, 1.74, 12.53], [-3.16, 5.23, 12.53], [-0.07, 5.23, 13.62], [-6.11, 1.74, 13.62], [-2.17, 1.74, 14.81], [-4.01, 5.23, 14.81], [-5.24, 1.74, 14.81], [-0.94, 5.23, 14.81], [-1.82, 4.05, 14.81], [-4.36, 2.92, 14.81], [-4.36, 0.56, 14.81], [-1.82, 6.41, 14.81], [-6.11, 1.74, 16.0], [-0.07, 5.23, 16.0], [-3.16, 5.23, 17.1], [-3.02, 1.74, 17.1], [-5.26, 1.74, 18.28], [-0.92, 5.23, 18.28], [-2.15, 1.74, 18.28], [-4.03, 5.23, 18.28], [-4.91, 4.05, 18.28], [-1.27, 2.92, 18.28], [-1.27, 0.56, 18.28], [-4.91, 6.41, 18.28], [-3.02, 1.74, 19.47], [-3.16, 5.23, 19.47], [-0.07, 5.23, 20.57], [-6.11, 1.74, 20.57], [-2.16, 1.75, 21.76], [-4.02, 5.23, 21.75], [-5.24, 1.74, 21.76], [-0.94, 5.23, 21.76], [-1.83, 4.05, 21.76], [-4.36, 2.92, 21.76], [-4.35, 0.56, 21.76], [-1.83, 6.41, 21.76], [-6.11, 1.73, 22.95], [-0.07, 5.23, 22.96], [-3.25, 5.24, 24.01], [-2.94, 1.77, 24.01], [-5.25, 1.77, 25.22], [-0.93, 5.21, 25.22], [-2.16, 1.71, 25.27], [-4.01, 5.26, 25.28], [-4.9, 4.07, 25.37], [-1.27, 2.9, 25.39], [-1.24, 0.55, 25.28], [-4.94, 6.42, 25.32], [-3.14, 1.63, 26.36], [-3.04, 5.32, 26.37], [-6.13, 5.23, 6.69], [-0.05, 1.75, 6.69], [-8.29, 1.74, 7.94], [-10.25, 5.23, 7.94], [-11.43, 1.75, 7.76], [-7.11, 5.23, 7.76], [-8.03, 4.06, 7.7], [-10.51, 2.92, 7.7], [-10.51, 0.57, 7.7], [-8.03, 6.4, 7.71], [-12.17, 1.74, 9.05], [-6.36, 5.23, 9.05], [-9.33, 5.23, 10.14], [-9.21, 1.74, 10.14], [-11.44, 1.74, 11.32], [-7.1, 5.23, 11.32], [-8.33, 1.74, 11.34], [-10.21, 5.23, 11.34], [-11.09, 4.05, 11.32], [-7.45, 2.93, 11.33], [-7.45, 0.56, 11.33], [-11.09, 6.41, 11.33], [-9.2, 1.74, 12.53], [-9.34, 5.23, 12.53], [-6.25, 5.23, 13.62], [-12.29, 1.74, 13.62], [-8.35, 1.74, 14.81], [-10.19, 5.23, 14.81], [-11.42, 1.74, 14.81], [-7.12, 5.23, 14.81], [-8.0, 4.05, 14.81], [-10.54, 2.92, 14.81], [-10.54, 0.56, 14.81], [-8.0, 6.41, 14.81], [-12.29, 1.74, 16.0], [-6.25, 5.23, 16.0], [-9.34, 5.23, 17.1], [-9.2, 1.74, 17.1], [-11.44, 1.74, 18.28], [-7.1, 5.23, 18.28], [-8.33, 1.74, 18.28], [-10.21, 5.23, 18.28], [-11.09, 4.05, 18.28], [-7.45, 2.92, 18.28], [-7.45, 0.56, 18.28], [-11.09, 6.41, 18.28], [-9.2, 1.74, 19.47], [-9.34, 5.23, 19.47], [-6.25, 5.23, 20.57], [-12.29, 1.74, 20.57], [-8.34, 1.74, 21.76], [-10.2, 5.23, 21.75], [-11.42, 1.75, 21.76], [-7.12, 5.22, 21.76], [-8.01, 4.04, 21.76], [-10.53, 2.93, 21.76], [-10.54, 0.56, 21.76], [-8.01, 6.41, 21.76], [-12.29, 1.75, 22.95], [-6.25, 5.22, 22.96], [-9.43, 5.22, 24.01], [-9.12, 1.72, 24.01], [-11.43, 1.71, 25.22], [-7.11, 5.25, 25.22], [-8.34, 1.77, 25.27], [-10.2, 5.19, 25.28], [-11.12, 4.03, 25.32], [-7.42, 2.94, 25.28], [-7.45, 0.59, 25.39], [-11.08, 6.38, 25.37], [-9.32, 1.85, 26.36], [-9.22, 5.13, 26.37], [-1.34, 3.48, 49.01], [-4.39, 1.7, 49.26], [-1.36, 6.97, 49.24], [-4.41, 5.28, 49.25], [-5.44, 3.48, 47.82], [-0.28, 1.75, 46.29], [-3.38, 3.49, 46.3], [-0.27, 5.21, 46.3], [-3.36, 6.97, 46.23], [-5.42, 3.48, 43.33], [-2.31, 5.2, 43.31], [-5.41, 6.97, 43.3], [-2.31, 1.77, 43.31], [-3.35, 6.97, 41.83], [-4.38, 1.77, 40.35], [-1.28, 6.96, 40.36], [-4.38, 5.2, 40.36], [-1.28, 3.48, 40.34], [-3.36, 6.97, 37.4], [-0.25, 1.72, 37.38], [-3.35, 3.48, 37.38], [-0.25, 5.25, 37.38], [-1.29, 3.48, 35.9], [-2.32, 5.25, 34.43], [-11.58, 3.48, 34.43], [-2.32, 1.71, 34.43], [-5.4, 3.48, 34.41], [-1.28, 3.51, 31.61], [-4.48, 1.68, 31.5], [-1.28, 0.05, 31.23], [-4.49, 5.25, 31.51], [-5.3, 3.46, 29.89], [-12.33, 1.77, 28.24], [-3.03, 3.48, 28.87], [-0.1, 5.2, 28.34], [-3.25, 6.95, 28.66], [-7.52, 6.97, 49.01], [-10.57, 5.18, 49.26], [-7.54, 3.48, 49.24], [-10.59, 1.8, 49.25], [-11.62, 6.97, 47.82], [-6.46, 5.24, 46.29], [-9.56, 6.97, 46.3], [-6.46, 1.72, 46.3], [-9.54, 3.48, 46.23], [-11.6, 6.97, 43.33], [-8.49, 1.72, 43.31], [-11.59, 3.48, 43.3], [-8.49, 5.25, 43.31], [-9.53, 3.48, 41.83], [-10.56, 5.25, 40.35], [-7.46, 3.48, 40.36], [-10.56, 1.71, 40.36], [-7.46, 6.97, 40.34], [-9.54, 3.48, 37.4], [-6.43, 5.2, 37.38], [-9.53, 6.97, 37.38], [-6.43, 1.77, 37.38], [-7.47, 6.97, 35.9], [-8.5, 1.77, 34.43], [-5.4, 6.96, 34.43], [-8.5, 5.2, 34.43], [-11.58, 6.97, 34.41], [-7.46, 6.93, 31.61], [-10.67, 5.2, 31.51], [-7.46, 3.42, 31.23], [-10.66, 1.8, 31.5], [-11.48, 0.02, 29.89], [-6.28, 5.25, 28.34], [-9.21, -0.0, 28.87], [-6.15, 1.71, 28.24], [-9.43, 3.5, 28.66]], "largest_force_eV_per_A": 0.022}, "run_times": ["structure search with the learned potential PET-MAD and D3 (216 atoms): 560 s on 16 vCPUs (AMD EPYC).", "r²SCAN+rVV10 potentials and edges of a bulk crystal in our DFT code, 2 runs (9 to 12 atoms): 5 s each on 16 vCPUs (AMD EPYC).", "HSE06 band edges of a bulk crystal in our DFT code, 2 runs (9 to 12 atoms): 6 to 8 s each on 16 vCPUs (AMD EPYC).", "r²SCAN+rVV10 relaxation of a slab in our DFT code, 3 runs (72 to 216 atoms): 77 to 681 s each on 16 vCPUs (AMD EPYC, Intel Xeon).", "r²SCAN+rVV10 single point of a slab in our DFT code, 3 runs (72 to 216 atoms): 68 to 579 s each on 16 vCPUs (AMD EPYC, Intel Xeon)."]}